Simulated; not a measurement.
{"formula": "Y6Mn2Ga", "space_group": "Immm", "property": "magnetic ground state among collinear orders", "method": {"name": "r²SCAN", "program": "dft", "known_error": "On metals of V to Ni other than oxides and halides in our tests, it told rightly whether a magnet has a net moment or is an antiferromagnet in 82 of 96, made strong magnets' net moments 14% too large on average, and gave moments to 13 of 22 that have no magnetic order. Its competing phases and elements may have used any of our builds. Put on one zero, their energies agreed within 0.13 meV per atom in nine of ten, but about one magnetic run in fifty ended in another state."}, "notes": ["The moments are spins alone, and a site's is that within a sphere whose radius is about 0.4 of its atom's shortest bond.", "A label such as Y1 counts that element's sites, in the structure's order.", "Plain r²SCAN's moments in the antiferromagnetic metals that we tested were about right where the measured ones are large, but 1 to 2 μB too high where those are about 2 μB or less. Plain r²SCAN also gives moments, small or large, to many metals that have no magnetic order."], "caution": "Some of these results are doubtful; see the notes after them.", "structure": {"cell": {"a": 9.696, "b": 9.988, "c": 9.922}, "sites": [["Y", "8l", 0, 0.2185, 0.1779], ["Y", "8m", 0.2994, 0, 0.2433], ["Y", "8n", 0.3197, 0.2697, 0], ["Mn", "4e", 0.1301, 0, 0], ["Mn", "4i", 0, 0, 0.3706], ["Ga", "2b", 0, 0.5, 0.5], ["Ga", "2d", 0.5, 0, 0.5]], "relaxed_in": "r²SCAN", "starting_structure": "a guess, made by putting other elements into another crystal's structure, and relaxing or resizing it with learned potentials"}, "values": {"magnetic_order": "antiferromagnetic", "kind_of_order_is_decided_in_this_method": false, "net_moment_μB_per_formula_unit": 0.0, "site_moments_μB": {"Y1": [0.08, -0.08], "Y2": [0.1, -0.1, 0.01, -0.01], "Y3": [0.31, -0.31], "Mn1": [3.63, -3.63], "Mn2": [3.61, -3.61]}, "list_of_orders": [{"order": "parallel spins", "energy_meV_per_magnetic_atom": 0}, {"order": "spins opposed in none of the Mn2–Mn2 pairs at 2.56 Å, none of the Mn1–Mn1 pairs at 2.64 Å, half of the Mn1–Mn2 pairs at 6.27 Å and all of the Mn1–Mn1 pairs at 7.10 Å", "energy_meV_per_magnetic_atom": 6.8}, {"order": "the ground state's order (spins opposed in none of the Mn2–Mn2 pairs at 2.56 Å, all of the Mn1–Mn1 pairs at 2.64 Å, none of the Mn1–Mn2 pairs at 6.27 Å and none of the Mn1–Mn1 pairs at 7.10 Å)", "energy_meV_per_magnetic_atom": 7.3}, {"order": "spins opposed in all of the Mn2–Mn2 pairs at 2.56 Å, none of the Mn1–Mn1 pairs at 2.64 Å, half of the Mn1–Mn2 pairs at 6.27 Å and none of the Mn1–Mn1 pairs at 7.10 Å", "energy_meV_per_magnetic_atom": 28}]}, "ground_state": {"method": "r²SCAN", "program": "dft", "energy_above_hull_meV_per_atom": 81}, "notes_on_the_results": {"notes": ["By their coarse meshes of k-points, the list's energies can be several meV off.", "The magnetic order is undecided, since the lowest states are too close to rank with confidence. One of them has a net moment of 4.9 μB per formula unit, and the values are for another. Spins are opposed in all of the Mn1–Mn1 pairs at 2.52 Å and in none of the Mn2–Mn2 pairs at 2.57 Å.", "This is the lowest state found from 18 collinear starts. The list's distances and energies, per Mn, are from rougher runs with fewer k-points, on the structure relaxed from parallel spins. With the two compared states relaxed and with the full k-points, this state lies 1.3 meV per Mn below parallel spins. The list leaves out further states, from +12.5 up.", "By our own fit to the orders' energies, the couplings compete. So a non-collinear order, which this search leaves out, may be lower.", "In its magnetic order, a distortion shifts atoms by up to 0.03 Å, which is averaged out in the structure that is given."]}}